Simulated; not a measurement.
{"material": "I4/m Hf₅Te₄(100) on Cmcm Ta₃N₅(001)", "family": "metals on semiconductors and insulators", "design": {"substrate": "Ta3N5", "film": "Hf5Te4", "fit": 1}, "method": "One abrupt interface between two stoichiometric slabs in vacuum, at 0 K, with the film strained to the substrate. Indices are on the axes of each space group's standard setting. Each crystal was relaxed beforehand in r²SCAN+rVV10 in VASP. The learned potential PET-MAD ranked its faces and endings, and with D3 chose the arrangement, and but for magnetic metals and some other magnets set the film's thinning and inner displacements and each slab's far face, which DFT holds as they are. r²SCAN+rVV10 in our DFT code (PAW, 480 eV, dipole correction) relaxed up to 6 Å on each side of the interface, and the same atoms of each slab alone, for up to three pairs of endings. The values are those of the pair with the highest work of separation less the cost of its two cuts, which is the potential's less what the bare slabs gain in DFT. Band edges are those of the unstrained bulk crystals in HSE06, plus any spin–orbit shift from r²SCAN in VASP, lined up by the atoms' potentials in each slab's middle, and followed to the interface along any field there.", "check_against_measurements": {"summary": "The barriers were compared with published measurements on 249 pairs, whatever face was measured and with a pair's two barriers related by its measured gap, and were 0.45 eV off for electrons and 0.53 for holes (root mean square), with the largest misses on wide gaps. Their differences between two substrates under one metal beat predicting none, though for electrons only narrowly without the gaps of over 5 eV, but those between two metals on one substrate didn't: they were 0.44 eV off against 0.38, though 70% of those measured at 0.2 eV or more had the right sign. The works were compared with those of 62 pairs, mostly from liquid drops on ceramics or glass and then raised by 28% (the median by which the solid metals' calculated surface energies exceed their liquids' measured surface tensions), and were 0.76 J/m² too high on average, most of all on nitrides, SiC and diamond, and their differences were worse than predicting none (1.04 against 0.54 J/m²). The dipole is unchecked. Where two metals' barriers were calculated to differ by 0.65 eV or more, the measured difference was typically a third of that, so a ranking of metals is the calculation's, and may not hold in real contacts. The 25 electron barriers that were calculated at 0.6 eV or less, with 1.5 eV or more for holes, were 0.5 eV too low on average. About a fifth of the library was added after this comparison: most of its magnets, ordered alloys and semimetals, every crystal of over 24 atoms, and those with Pr, Nd or a noble gas. Eleven electron barriers with those metals, seven of them Cr's, were then 0.77 eV off, or 0.43 without Cr on BN, which was 2.2 eV too low. Three more were stopped unfinished.", "properties": {"electron barrier": {"bar": "missed, with an error in a change of substrate of 0.63 eV, against a bar of 0.40 and 1.31 for predicting no change", "least_change_taken_as_resolved": "0.65 eV"}, "hole barrier": {"bar": "missed, with an error in a change of substrate of 0.80 eV, against a bar of 0.40 and 1.71 for predicting no change", "least_change_taken_as_resolved": "0.8 eV"}}, "failed": {"a barrier's change between two metals on one substrate": "an error of 0.44 eV, against a bar of 0.40 and 0.38 for predicting no change", "work of separation": "an error in a change of 1.04 J/m², against a bar of 0.45 and 0.54 for predicting no change"}}, "known_limit": "Against measurements of liquid metals on crystals with a gap, this method's works of separation did worse than predicting no change. They are those of ideal, clean faces, and can be many times the measured ones, above all on diamond, SiC and nitrides. Our DFT code often warns that a k-mesh, which is shifted off Γ, lacks the crystal's symmetry. For 107 bulk crystals with that warning, the HSE06 gaps were within 0.1 eV of VASP's. Its effect on the slabs is untested.", "warnings": ["Nothing tests how far the two crystals would react in time, or whether this interface could be grown. Other faces, endings or oxygen contents can give very different values."], "substrate": {"formula": "Ta3N5", "space_group": "Cmcm", "lattice_lengths_A": [3.874, 10.24, 10.272], "face": "(001)", "cells_in_the_ending": 1, "outer_planes_before_relaxing": "TaN, N at 0.6 Å, TaN at 2.0 Å", "on_the_relaxed_bare_face": "each element's outermost atom lies at a depth of 0.0 Å for N and 0.2 Å for Ta", "hse06_gap_eV": 2.24, "r2scan_rvv10_gap_without_spin_orbit_coupling_eV": 1.58, "spin_orbit_coupling_included": true, "bare_ionisation_energy_eV": 5.39, "bare_electron_affinity_eV": 3.15}, "film": {"formula": "Hf5Te4", "space_group": "I4/m", "lattice_lengths_A": [10.664, 10.664, 3.773], "face": "(100)", "cells_in_the_ending": 1, "outer_planes_before_relaxing": "Te, Hf at 1.0 Å, Hf at 1.6 Å, Te at 2.5 Å", "on_the_relaxed_bare_face": "each element's outermost atom lies at a depth of 0.0 Å for Te and 1.2 Å for Hf", "note": "The lattice lengths are the unstrained crystal's, and the bare levels the strained film's.", "bare_work_function_eV": 3.44}, "fit": "1 cell of Hf₅Te₄(100) on 2 of Ta₃N₅(001), with [001] along [100], in 39.7 Å² and 107 atoms; the film is strained by +2.7% and −4.0% in the plane and +1.3% along its normal", "values": {"electron_barrier_eV": 0.4, "hole_barrier_eV": 1.83, "work_of_separation_J_per_m2": 1.16, "shortest_distance_across_A": 2.1, "interface_dipole_eV": -0.11}, "standard_errors": {}, "definitions": {"electron_barrier_eV": "The substrate's conduction edge less the Fermi level.", "hole_barrier_eV": "The Fermi level less the substrate's valence edge.", "work_of_separation_J_per_m2": "The energy to part the interface into two relaxed slabs, with the film still strained.", "shortest_distance_across_A": "The shortest distance between an atom of the substrate and one of the film.", "interface_dipole_eV": "How far joining raises the film's levels against the substrate's, from where a common vacuum level puts them."}, "search": ["the learned potential PET-MAD, with D3's dispersion, relaxed 32 placings, and has a work of separation of 1.24 J/m² for this one", "Ta₃N₅ ends, before relaxing and in one cell of its face, in TaN, N at 0.6 Å, TaN at 2.0 Å", "Hf₅Te₄ ends, before relaxing and in one cell of its face, in Te, Hf at 1.0 Å, Hf at 1.6 Å, Te at 2.5 Å"], "other_endings": [], "bonding": "shortest distance across 2.10 Å (Hf–N, the film's atom first); contacts within 1.17 times their covalent radii and 0.7 Å of both atoms' shortest: Hf–N 2.5 per nm² at 2.10 Å, Te–Ta 7.6 per nm² at 3.47–3.50 Å, Hf–Ta 2.5 per nm² at 3.76 Å", "structure": {"cell_A": [[3.874, 0.0, 0.0], [0.0, 10.24, 0.0], [0.0, 0.0, 56.0]], "symbols": "Ta N N Ta N N N Ta Ta N N Ta N N N Ta Ta N N Ta N N N Ta Ta N N Ta N N N Ta Ta N N Ta N N N Ta Ta N N Ta N N N Ta Ta N N Ta N N N Ta Ta N N Ta N N N Ta Ta N N Ta N N N Ta Ta N N Ta N N N Ta Te Hf Hf Te Hf Te Hf Hf Te Te Hf Hf Te Hf Te Hf Hf Te Te Hf Hf Te Hf Te Hf Hf Te", "substrate_atoms": 80, "positions_from_the_learned_potential_A": [[3.87, 1.46, 6.78], [1.93, 2.02, 6.52], [1.94, 4.82, 7.24], [1.94, 3.24, 8.34], [3.87, 2.51, 8.45], [1.94, 4.66, 9.85], [1.94, 1.99, 10.25], [0.0, 1.38, 10.45], [1.94, 3.75, 11.66], [0.0, 3.16, 11.8], [0.0, 0.48, 12.27], [0.0, 2.02, 13.61], [1.94, 2.69, 13.61], [0.0, 0.48, 14.96], [0.0, 3.16, 15.43], [1.94, 3.75, 15.57], [3.87, 1.37, 16.8], [1.94, 1.96, 16.94], [1.94, 4.64, 17.41], [1.94, 3.1, 18.75], [0.0, 2.43, 18.75], [1.94, 4.64, 20.09], [1.94, 1.96, 20.56], [3.87, 1.37, 20.7], [1.94, 3.75, 21.93], [0.0, 3.16, 22.07], [0.0, 0.48, 22.54], [0.0, 2.02, 23.89], [1.94, 2.69, 23.89], [0.0, 0.48, 25.23], [0.0, 3.16, 25.7], [1.94, 3.75, 25.84], [0.01, 1.44, 27.02], [1.94, 1.99, 27.26], [1.94, 4.65, 27.66], [1.94, 3.19, 29.19], [0.0, 2.45, 29.08], [1.94, 4.77, 30.29], [1.94, 1.99, 30.95], [3.87, 1.39, 30.76], [1.93, 6.58, 6.78], [3.87, 7.14, 6.52], [3.87, 9.94, 7.24], [3.87, 8.36, 8.34], [1.94, 7.63, 8.45], [0.0, 9.78, 9.85], [3.87, 7.11, 10.25], [1.94, 6.5, 10.45], [0.0, 8.87, 11.66], [1.94, 8.28, 11.8], [1.94, 5.6, 12.27], [1.94, 7.14, 13.61], [0.0, 7.81, 13.61], [1.94, 5.6, 14.96], [1.94, 8.28, 15.43], [0.0, 8.87, 15.57], [1.94, 6.49, 16.8], [0.0, 7.08, 16.94], [3.87, 9.76, 17.41], [3.87, 8.22, 18.75], [1.94, 7.55, 18.75], [3.87, 9.76, 20.09], [0.0, 7.08, 20.56], [1.94, 6.49, 20.7], [0.0, 8.87, 21.93], [1.94, 8.28, 22.07], [1.94, 5.6, 22.54], [1.94, 7.14, 23.89], [0.0, 7.81, 23.89], [1.94, 5.6, 25.23], [1.94, 8.28, 25.7], [0.0, 8.87, 25.84], [1.94, 6.47, 27.05], [3.87, 7.09, 27.28], [0.01, 9.79, 27.66], [0.01, 8.43, 29.03], [1.94, 7.65, 29.26], [3.87, 9.85, 30.3], [0.0, 6.79, 31.48], [1.94, 6.49, 30.89], [1.94, 8.09, 49.48], [0.0, 9.87, 48.25], [0.0, 6.88, 47.67], [1.94, 1.44, 47.03], [1.94, 8.66, 46.37], [1.94, 5.61, 45.91], [0.01, 0.41, 45.06], [0.01, 7.27, 44.42], [0.01, 3.06, 44.01], [1.94, 9.23, 43.4], [1.94, 4.97, 43.03], [1.95, 1.66, 42.4], [0.01, 6.59, 41.56], [0.01, 3.59, 41.02], [0.01, 0.6, 40.47], [1.94, 5.53, 39.64], [1.94, 2.21, 39.01], [1.95, 8.2, 38.63], [0.01, 4.14, 38.01], [0.01, 10.13, 37.61], [0.01, 6.79, 36.96], [1.95, 1.59, 36.16], [1.94, 8.72, 35.66], [1.94, 5.73, 34.94], [0.01, 0.33, 34.46], [0.01, 7.37, 33.47], [1.94, 9.41, 32.7]], "relaxed_positions_A": [[3.87, 1.46, 6.78], [1.93, 2.02, 6.52], [1.94, 4.82, 7.24], [1.94, 3.24, 8.34], [3.87, 2.51, 8.45], [1.94, 4.66, 9.85], [1.94, 1.99, 10.25], [0.0, 1.38, 10.45], [1.94, 3.75, 11.66], [0.0, 3.16, 11.8], [0.0, 0.48, 12.27], [0.0, 2.02, 13.61], [1.94, 2.69, 13.61], [0.0, 0.48, 14.96], [0.0, 3.16, 15.43], [1.94, 3.75, 15.57], [3.87, 1.37, 16.8], [1.94, 1.96, 16.94], [1.94, 4.64, 17.41], [1.94, 3.1, 18.75], [0.0, 2.43, 18.75], [1.94, 4.64, 20.09], [1.94, 1.96, 20.56], [3.87, 1.37, 20.7], [1.94, 3.75, 21.93], [0.0, 3.16, 22.07], [0.0, 0.48, 22.54], [0.0, 2.02, 23.89], [1.94, 2.69, 23.89], [0.0, 0.48, 25.23], [0.0, 3.16, 25.7], [1.94, 3.75, 25.84], [0.0, 1.42, 27.04], [1.94, 1.98, 27.24], [1.94, 4.65, 27.65], [1.94, 3.21, 29.19], [0.0, 2.47, 29.07], [1.94, 4.76, 30.34], [1.94, 1.98, 30.9], [3.87, 1.39, 30.77], [1.93, 6.58, 6.78], [3.87, 7.14, 6.52], [3.87, 9.94, 7.24], [3.87, 8.36, 8.34], [1.94, 7.63, 8.45], [0.0, 9.78, 9.85], [3.87, 7.11, 10.25], [1.94, 6.5, 10.45], [0.0, 8.87, 11.66], [1.94, 8.28, 11.8], [1.94, 5.6, 12.27], [1.94, 7.14, 13.61], [0.0, 7.81, 13.61], [1.94, 5.6, 14.96], [1.94, 8.28, 15.43], [0.0, 8.87, 15.57], [1.94, 6.49, 16.8], [0.0, 7.08, 16.94], [3.87, 9.76, 17.41], [3.87, 8.22, 18.75], [1.94, 7.55, 18.75], [3.87, 9.76, 20.09], [0.0, 7.08, 20.56], [1.94, 6.49, 20.7], [0.0, 8.87, 21.93], [1.94, 8.28, 22.07], [1.94, 5.6, 22.54], [1.94, 7.14, 23.89], [0.0, 7.81, 23.89], [1.94, 5.6, 25.23], [1.94, 8.28, 25.7], [0.0, 8.87, 25.84], [1.94, 6.48, 27.05], [3.87, 7.09, 27.25], [0.0, 9.77, 27.64], [0.0, 8.39, 29.04], [1.94, 7.62, 29.15], [3.87, 9.86, 30.25], [0.0, 6.97, 31.27], [1.94, 6.51, 30.84], [1.94, 8.12, 49.43], [-0.0, 9.9, 48.2], [0.0, 6.9, 47.62], [1.94, 1.46, 46.98], [1.94, 8.69, 46.32], [1.94, 5.64, 45.86], [0.0, 0.44, 45.0], [0.0, 7.3, 44.37], [0.0, 3.08, 43.96], [1.94, 9.25, 43.35], [1.94, 5.0, 42.97], [1.94, 1.68, 42.34], [0.0, 6.61, 41.51], [0.0, 3.62, 40.97], [0.0, 0.62, 40.42], [1.94, 5.55, 39.58], [1.94, 2.24, 38.95], [1.94, 8.22, 38.58], [0.0, 4.15, 37.94], [0.0, 10.17, 37.58], [0.0, 6.8, 36.93], [1.94, 1.59, 36.15], [1.94, 8.74, 35.62], [1.94, 5.79, 34.88], [0.0, 0.41, 34.41], [0.0, 7.36, 33.33], [1.94, 9.44, 32.7]], "largest_force_eV_per_A": 0.075}, "run_times": ["structure search with the learned potential PET-MAD and D3 (107 atoms): 159 s on 16 vCPUs (AMD EPYC).", "r²SCAN+rVV10 potentials and edges of a bulk crystal in our DFT code (16 atoms): 6 s on 16 vCPUs (AMD EPYC).", "HSE06 band edges of a bulk crystal in our DFT code (16 atoms): 13 s on 16 vCPUs (AMD EPYC).", "r²SCAN+rVV10 relaxation of a slab in our DFT code, 3 runs (27 to 107 atoms): 40 to 275 s each on 16 vCPUs (AMD EPYC, Intel Xeon).", "r²SCAN+rVV10 single point of a slab in our DFT code, 3 runs (27 to 107 atoms): 59 to 396 s each on 16 vCPUs (AMD EPYC, Intel Xeon)."]}